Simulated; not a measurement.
{"material": "amorphous Si₆₁La₂₃Al₁₆ oxide", "family": "silicate, aluminate and oxynitride glasses", "design": {"Al": 16, "Mg": 0, "Sr": 0, "La": 23, "Y": 0, "Sc": 0, "Ta": 0, "Ti": 0, "nitrogen": 0}, "nominal_atomic_percent": {"Si": 21.75, "La": 8.2, "Al": 5.7, "O": 64.35}, "method": "One small cell of this glass, which a learned potential quenched from the melt. r²SCAN in the DFT code relaxed the atoms without spin, in a cell whose volume the potential had set, and HSE06 was run on the result. A gap lies between a cell's highest filled and lowest empty levels at Γ, so tail and defect states count. The formation energy is from the elements' crystals and O₂ and N₂ molecules, with no correction. The quench is many orders of magnitude faster than any real melt's, and the glass has no hydrogen or pores, so a deposited film may be denser or lighter. This composition may crystallise or unmix when it is really melted.", "check_against_measurements": "None of these values has been checked against measurements.", "atoms_in_the_cell": {"Al": 5, "La": 7, "O": 52, "Si": 17}, "shows_crystalline_order": false, "formation_energy_ev_per_atom": -3.142, "r2scan_gap_ev": 4.16, "hse06_gap_ev": 5.574, "relaxation": {"converged": true, "steps": 8, "energy_change_ev": -0.108, "largest_force_left_ev_per_angstrom": 0.041}, "structure_from_the_learned_potential": {"cubic_cell_side_angstrom": 10.611, "positions_angstrom": {"Al": [[3.491, 0.143, 2.567], [8.466, 7.534, 6.998], [8.217, 10.396, 8.117], [7.022, 7.894, 2.441], [3.04, 6.233, 8.046]], "La": [[4.915, 5.115, 3.605], [8.035, 4.188, 1.973], [3.569, 10.435, 7.907], [6.555, 7.013, 9.411], [2.328, 8.308, 4.742], [8.589, 0.084, 1.308], [6.221, 2.73, 6.455]], "O": [[0.122, 7.569, 0.324], [3.081, 4.502, 8.053], [0.573, 5.095, 10.358], [3.75, 2.088, 6.98], [6.538, 0.644, 7.965], [5.414, 9.228, 6.128], [1.119, 2.587, 10.108], [4.576, 4.286, 5.899], [6.839, 6.231, 2.842], [10.267, 0.798, 2.452], [10.003, 6.0, 2.346], [7.43, 1.659, 2.401], [4.892, 9.053, 9.415], [4.738, 1.402, 2.715], [5.849, 3.976, 1.295], [1.877, 9.998, 3.036], [8.258, 0.781, 9.63], [2.978, 0.787, 9.764], [1.947, 3.898, 5.805], [10.256, 5.12, 6.103], [8.281, 6.292, 0.389], [6.153, 2.749, 9.528], [0.763, 3.837, 2.539], [6.358, 3.254, 4.035], [1.565, 9.55, 6.695], [2.368, 6.878, 9.534], [8.091, 3.758, 6.757], [3.202, 3.806, 3.163], [0.017, 10.269, 4.801], [1.957, 6.498, 6.587], [9.286, 3.291, 0.307], [10.116, 3.805, 8.409], [1.311, 5.941, 4.18], [2.405, 1.737, 1.618], [3.705, 3.227, 10.534], [5.992, 0.396, 0.126], [8.744, 8.299, 2.0], [4.441, 7.15, 4.916], [5.298, 5.212, 9.657], [4.497, 7.155, 7.554], [4.084, 9.899, 4.101], [6.88, 7.088, 6.307], [6.304, 8.502, 0.91], [3.952, 9.694, 1.287], [9.845, 8.24, 6.205], [9.657, 0.068, 7.235], [7.959, 8.695, 8.254], [8.7, 6.076, 7.954], [1.929, 6.21, 1.615], [6.228, 0.793, 4.745], [6.635, 9.094, 3.647], [1.563, 1.753, 4.004]], "Si": [[2.567, 2.085, 10.584], [9.437, 7.062, 1.181], [0.913, 5.451, 2.649], [5.347, 7.536, 6.217], [1.189, 5.324, 5.756], [2.025, 2.806, 2.858], [6.665, 1.226, 9.514], [1.335, 6.464, 0.055], [5.171, 9.554, 0.293], [10.52, 3.658, 9.972], [5.204, 3.825, 10.44], [10.561, 9.702, 6.338], [0.718, 0.409, 3.563], [5.62, 9.867, 4.606], [6.139, 1.788, 3.35], [3.303, 3.645, 6.716], [9.26, 4.67, 7.345]]}}, "structure_relaxed_by_dft": {"cubic_cell_side_angstrom": 10.611, "positions_angstrom": {"Al": [[3.49, 0.148, 2.583], [8.467, 7.557, 6.994], [8.247, 10.402, 8.15], [7.014, 7.849, 2.453], [2.991, 6.249, 8.032]], "La": [[4.948, 5.066, 3.655], [8.076, 4.181, 1.956], [3.562, 10.44, 7.919], [6.543, 7.014, 9.412], [2.333, 8.287, 4.725], [8.593, 0.04, 1.367], [6.242, 2.694, 6.492]], "O": [[0.097, 7.602, 0.323], [3.048, 4.522, 8.071], [0.548, 5.129, 10.368], [3.745, 2.08, 7.052], [6.569, 0.639, 8.01], [5.412, 9.229, 6.137], [1.142, 2.617, 10.082], [4.611, 4.255, 5.959], [6.846, 6.199, 2.881], [10.313, 0.833, 2.378], [10.008, 6.011, 2.331], [7.42, 1.626, 2.41], [4.874, 9.041, 9.434], [4.732, 1.405, 2.733], [5.873, 3.988, 1.313], [1.864, 10.014, 3.046], [8.283, 0.733, 9.697], [2.996, 0.788, 9.777], [1.991, 3.888, 5.807], [10.255, 5.071, 6.03], [8.273, 6.278, 0.384], [6.18, 2.698, 9.577], [0.713, 3.84, 2.496], [6.373, 3.223, 4.069], [1.543, 9.559, 6.614], [2.339, 6.927, 9.522], [8.08, 3.792, 6.795], [3.145, 3.882, 3.091], [10.561, 10.341, 4.759], [1.925, 6.486, 6.557], [9.291, 3.312, 0.265], [10.172, 3.828, 8.375], [1.312, 5.923, 4.157], [2.391, 1.751, 1.603], [3.734, 3.232, 10.533], [6.006, 0.346, 0.165], [8.728, 8.291, 1.995], [4.454, 7.152, 4.903], [5.357, 5.163, 9.614], [4.435, 7.185, 7.537], [4.06, 9.91, 4.128], [6.849, 7.068, 6.368], [6.275, 8.437, 0.914], [3.964, 9.672, 1.331], [9.808, 8.286, 6.145], [9.663, 0.1, 7.224], [7.974, 8.705, 8.262], [8.791, 6.106, 7.923], [1.916, 6.24, 1.6], [6.228, 0.764, 4.751], [6.593, 9.065, 3.637], [1.564, 1.787, 3.982]], "Si": [[2.583, 2.105, 10.576], [9.419, 7.062, 1.172], [0.912, 5.45, 2.625], [5.323, 7.544, 6.225], [1.199, 5.289, 5.725], [2.002, 2.842, 2.82], [6.693, 1.179, 9.569], [1.312, 6.505, 0.044], [5.167, 9.522, 0.322], [10.539, 3.686, 9.945], [5.244, 3.808, 10.455], [10.534, 9.737, 6.283], [0.714, 0.452, 3.534], [5.604, 9.852, 4.613], [6.137, 1.773, 3.371], [3.318, 3.633, 6.762], [9.292, 4.682, 7.32]]}}, "run_times": ["a learned potential's quench at 7 K/ps in LAMMPS, 4 melts to a run, 4 runs (401 atoms): 3,659 to 3,731 s each on 4 vCPUs (AMD EPYC).", "a learned potential's quench of 6 small cells in LAMMPS (81 atoms): 297 s on 4 vCPUs (AMD EPYC).", "r²SCAN relaxation, 6 runs (79 to 81 atoms): 24 to 92 s each on 16 vCPUs (AMD EPYC, Intel Xeon).", "r²SCAN single point, 6 runs (79 to 81 atoms): 6 to 9 s each on 16 vCPUs (AMD EPYC).", "HSE06 single point, 6 runs (79 to 81 atoms): 12 to 23 s each on 16 vCPUs (AMD EPYC)."]}